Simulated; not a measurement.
{"material": "P6₃/mmc Lu(0001) on P4₂/nmc ZrO₂(101)", "family": "metals on semiconductors and insulators", "design": {"substrate": "ZrO2 P4_2/nmc", "film": "Lu", "fit": 1}, "method": "One abrupt interface between two stoichiometric slabs in vacuum, at 0 K, with the film strained to the substrate. Indices are on the axes of each space group's standard setting. Each crystal was relaxed beforehand in r²SCAN+rVV10 in VASP. The learned potential PET-MAD ranked its faces and endings, and with D3 chose the arrangement, and but for magnetic metals and some other magnets set the film's thinning and inner displacements and each slab's far face, which DFT holds as they are. r²SCAN+rVV10 in our DFT code (PAW, 480 eV, dipole correction) relaxed up to 6 Å on each side of the interface, and the same atoms of each slab alone, for up to three pairs of endings. The values are those of the pair with the highest work of separation less the cost of its two cuts, which is the potential's less what the bare slabs gain in DFT. Band edges are those of the unstrained bulk crystals in HSE06, plus any spin–orbit shift from r²SCAN in VASP, lined up by the atoms' potentials in each slab's middle, and followed to the interface along any field there.", "check_against_measurements": {"summary": "The barriers were compared with published measurements on 249 pairs, whatever face was measured and with a pair's two barriers related by its measured gap, and were 0.45 eV off for electrons and 0.53 for holes (root mean square), with the largest misses on wide gaps. Their differences between two substrates under one metal beat predicting none, though for electrons only narrowly without the gaps of over 5 eV, but those between two metals on one substrate didn't: they were 0.44 eV off against 0.38, though 70% of those measured at 0.2 eV or more had the right sign. The works were compared with those of 62 pairs, mostly from liquid drops on ceramics or glass and then raised by 28% (the median by which the solid metals' calculated surface energies exceed their liquids' measured surface tensions), and were 0.76 J/m² too high on average, most of all on nitrides, SiC and diamond, and their differences were worse than predicting none (1.04 against 0.54 J/m²). The dipole is unchecked. Where two metals' barriers were calculated to differ by 0.65 eV or more, the measured difference was typically a third of that, so a ranking of metals is the calculation's, and may not hold in real contacts. The 25 electron barriers that were calculated at 0.6 eV or less, with 1.5 eV or more for holes, were 0.5 eV too low on average. About a fifth of the library was added after this comparison: most of its magnets, ordered alloys and semimetals, every crystal of over 24 atoms, and those with Pr, Nd or a noble gas. Eleven electron barriers with those metals, seven of them Cr's, were then 0.77 eV off, or 0.43 without Cr on BN, which was 2.2 eV too low. Three more were stopped unfinished.", "properties": {"electron barrier": {"bar": "missed, with an error in a change of substrate of 0.63 eV, against a bar of 0.40 and 1.31 for predicting no change", "least_change_taken_as_resolved": "0.65 eV"}, "hole barrier": {"bar": "missed, with an error in a change of substrate of 0.80 eV, against a bar of 0.40 and 1.71 for predicting no change", "least_change_taken_as_resolved": "0.8 eV"}}, "failed": {"a barrier's change between two metals on one substrate": "an error of 0.44 eV, against a bar of 0.40 and 0.38 for predicting no change", "work of separation": "an error in a change of 1.04 J/m², against a bar of 0.45 and 0.54 for predicting no change"}}, "known_limit": "Against measurements of liquid metals on crystals with a gap, this method's works of separation did worse than predicting no change. They are those of ideal, clean faces, and can be many times the measured ones, above all on diamond, SiC and nitrides. Where our DFT code holds a lanthanide's 4f shell in the core, it uses pslibrary's PAW files with an added f projector. That projector was set by agreement with VASP, so a repeat in VASP isn't wholly independent.", "warnings": ["The 4f electrons of Lu are held in the core, as for a trivalent atom, by pslibrary's PAW files with an added f projector that was set by agreement with VASP.", "Nothing tests how far the two crystals would react in time, or whether this interface could be grown. Other faces, endings or oxygen contents can give very different values."], "substrate": {"formula": "ZrO2", "space_group": "P4_2/nmc", "lattice_lengths_A": [3.596, 3.596, 5.201], "face": "(101)", "cells_in_the_ending": 1, "outer_planes_before_relaxing": "O₂, Zr₂ at 0.9 Å, O₂ at 1.6 Å, O₂ at 3.1 Å", "on_the_relaxed_bare_face": "each element's outermost atom lies at a depth of 0.0 Å for O and 0.8 Å for Zr", "hse06_gap_eV": 5.69, "r2scan_rvv10_gap_without_spin_orbit_coupling_eV": 4.58, "spin_orbit_coupling_included": true, "bare_ionisation_energy_eV": 8.26, "bare_electron_affinity_eV": 2.57}, "film": {"formula": "Lu", "space_group": "P6_3/mmc", "lattice_lengths_A": [3.5, 3.5, 5.46], "face": "(0001)", "cells_in_the_ending": 1, "outer_planes_before_relaxing": "Lu, Lu at 2.7 Å", "note": "The lattice lengths are the unstrained crystal's, and the bare levels the strained film's.", "bare_work_function_eV": 3.35}, "fit": "2 cells of Lu(0001) on 1 of ZrO₂(101), with [11-20] along [010], in 22.7 Å² and 52 atoms; the film is strained by +4.3% and +2.7% in the plane and −1.7% along its normal", "values": {"electron_barrier_eV": 0.99, "hole_barrier_eV": 4.7, "work_of_separation_J_per_m2": 2.65, "shortest_distance_across_A": 2.07, "interface_dipole_eV": -0.21}, "standard_errors": {}, "definitions": {"electron_barrier_eV": "The substrate's conduction edge less the Fermi level.", "hole_barrier_eV": "The Fermi level less the substrate's valence edge.", "work_of_separation_J_per_m2": "The energy to part the interface into two relaxed slabs, with the film still strained.", "shortest_distance_across_A": "The shortest distance between an atom of the substrate and one of the film.", "interface_dipole_eV": "How far joining raises the film's levels against the substrate's, from where a common vacuum level puts them."}, "search": ["the learned potential PET-MAD, with D3's dispersion, relaxed 32 placings, and has a work of separation of 2.69 J/m² for this one", "ZrO₂ ends, before relaxing and in one cell of its face, in O₂, Zr₂ at 0.9 Å, O₂ at 1.6 Å, O₂ at 3.1 Å", "Lu ends, before relaxing and in one cell of its face, in Lu, Lu at 2.7 Å"], "other_endings": [], "bonding": "shortest distance across 2.07 Å (Lu–O, the film's atom first); contacts within 1.17 times their covalent radii and 0.7 Å of both atoms' shortest: Lu–O 8.8 per nm² at 2.07–2.14 Å", "structure": {"cell_A": [[3.596, 0.0, 0.0], [0.0, 6.323, 0.0], [0.0, 0.0, 46.08]], "symbols": "O O Zr Zr O O O O Zr Zr O O O O Zr Zr O O O O Zr Zr O O O O Zr Zr O O O O Zr Zr O O O O Zr Zr O O Lu Lu Lu Lu Lu Lu Lu Lu Lu Lu", "substrate_atoms": 42, "positions_from_the_learned_potential_A": [[1.78, 5.76, 7.03], [0.0, 2.26, 7.24], [0.02, 4.58, 7.97], [1.79, 1.31, 7.85], [1.8, 3.7, 8.54], [3.59, 0.11, 8.8], [1.79, 1.54, 9.94], [0.0, 4.3, 10.21], [0.0, 0.29, 10.85], [1.8, 3.41, 10.8], [1.8, 5.74, 11.43], [3.59, 2.17, 11.71], [1.8, 3.61, 12.89], [0.0, 0.02, 13.18], [0.0, 2.33, 13.78], [1.8, 5.49, 13.78], [1.8, 1.47, 14.37], [0.0, 4.21, 14.66], [1.8, 5.66, 15.85], [0.0, 2.07, 16.14], [0.0, 4.37, 16.73], [1.8, 1.21, 16.73], [1.8, 3.52, 17.33], [0.0, 6.25, 17.62], [1.8, 1.38, 18.8], [0.0, 4.11, 19.1], [0.0, 0.09, 19.69], [1.8, 3.26, 19.69], [1.8, 5.56, 20.28], [0.0, 1.97, 20.58], [1.8, 3.4, 21.79], [0.0, 6.2, 22.08], [3.59, 2.13, 22.62], [1.81, 5.29, 22.59], [1.79, 1.3, 23.31], [3.59, 4.05, 23.48], [1.79, 5.43, 24.71], [3.59, 2.0, 25.07], [0.0, 4.22, 25.51], [1.79, 1.02, 25.59], [1.8, 3.45, 26.4], [3.59, 6.1, 26.48], [0.02, 6.3, 39.05], [1.82, 1.05, 36.48], [0.02, 6.28, 33.83], [1.85, 1.08, 31.23], [0.01, 0.12, 28.57], [1.82, 3.14, 39.05], [0.03, 4.21, 36.48], [1.82, 3.12, 33.83], [0.04, 4.2, 31.16], [1.79, 3.06, 28.52]], "relaxed_positions_A": [[1.78, 5.76, 7.03], [0.0, 2.26, 7.24], [0.02, 4.58, 7.97], [1.79, 1.31, 7.85], [1.8, 3.7, 8.54], [3.59, 0.11, 8.8], [1.79, 1.54, 9.94], [0.0, 4.3, 10.21], [0.0, 0.29, 10.85], [1.8, 3.41, 10.8], [1.8, 5.74, 11.43], [3.59, 2.17, 11.71], [1.8, 3.61, 12.89], [0.0, 0.02, 13.18], [0.0, 2.33, 13.78], [1.8, 5.49, 13.78], [1.8, 1.47, 14.37], [0.0, 4.21, 14.66], [1.8, 5.66, 15.85], [0.0, 2.07, 16.14], [0.0, 4.37, 16.73], [1.8, 1.21, 16.73], [1.8, 3.52, 17.33], [0.0, 6.25, 17.62], [1.8, 1.38, 18.8], [0.0, 4.11, 19.1], [0.0, 0.09, 19.69], [1.8, 3.26, 19.69], [1.8, 5.56, 20.28], [0.0, 1.97, 20.58], [1.8, 3.43, 21.76], [-0.0, 6.15, 22.05], [3.6, 2.12, 22.64], [1.8, 5.31, 22.64], [1.8, 1.27, 23.21], [3.6, 4.02, 23.52], [1.8, 5.44, 24.74], [3.6, 1.9, 25.05], [-0.0, 4.21, 25.55], [1.8, 1.02, 25.71], [1.8, 3.37, 26.39], [3.6, 6.02, 26.56], [0.01, 6.31, 39.23], [1.82, 1.06, 36.66], [0.01, 6.29, 34.01], [1.82, 1.06, 31.41], [0.0, 0.03, 28.6], [1.81, 3.14, 39.23], [0.02, 4.22, 36.66], [1.81, 3.13, 34.01], [0.01, 4.17, 31.23], [1.8, 3.05, 28.5]], "largest_force_eV_per_A": 0.036}, "run_times": ["structure search with the learned potential PET-MAD and D3 (52 atoms): 189 s on 16 vCPUs (AMD EPYC).", "r²SCAN+rVV10 potentials and edges of a bulk crystal in our DFT code (6 atoms): 4 s on 16 vCPUs (AMD EPYC).", "HSE06 band edges of a bulk crystal in our DFT code (6 atoms): 6 s on 16 vCPUs (AMD EPYC).", "r²SCAN+rVV10 relaxation of a slab in our DFT code, 2 runs (10 to 52 atoms): 49 to 859 s each on 16 vCPUs (AMD EPYC).", "r²SCAN+rVV10 single point of a slab in our DFT code, 2 runs (10 to 52 atoms): 28 to 190 s each on 16 vCPUs (AMD EPYC).", "r²SCAN+rVV10 relaxation of a slab in our DFT code (42 atoms): 70 s on 16 vCPUs (Intel Xeon).", "r²SCAN+rVV10 single point of a slab in our DFT code (42 atoms): 51 s on 16 vCPUs (AMD EPYC)."]}